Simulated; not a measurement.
{"property": "nucleation of a metal on a surface: a small cluster, flat against heaped", "metal": "W", "atoms": 4, "substrate": "Cu(111)", "series": ["W clusters on Cu(111), by the number of atoms", "Clusters of 4 atoms on Cu(111), by the metal", "Clusters of 4 W atoms, by the substrate"], "slab": "The slab was cut from the bulk crystal, and its lowest 32 atoms are held. Its cell has 64 atoms.", "method": "Plane-wave PAW DFT, with a dipole correction, a 3×3 k-mesh and 0.15 eV of Gaussian smearing, from which the energies are extrapolated to none. r²SCAN+rVV10 (cutoff 450 eV) chose the structures. RPBE (420 eV) and PBEsol (420 eV) relaxed those again wherever they give a value, with no wider search. Each of these has its own lattice constant. In the DFT code each final energy had a search for lower electronic states with collinear spins, which doesn't try every magnetic order. There is no spin–orbit, zero-point or thermal term, and no vibrations were calculated. The free atom is in each method's lowest state, which needn't be the real atom's.", "search": "The learned potentials PET-MAD-S v1.6.0 and PET-OMat-S v1.0.0 (with D3) relaxed 240 random, grown and altered starts, and any that split or came within 4.3 Å of its periodic image was dropped. r²SCAN+rVV10 at 450 eV on a 2×2 k-mesh shifted off Γ began to relax 9 of their low structures, and went on with 4, of which 4 had the full settings. A potential also chose some of the relaxations' steps, but every structure here ends on DFT's own forces (at most 0.06 eV/Å, or 0.08 in the other relaxed methods).", "definitions": "A cluster is heaped if an atom sits on top of others, or stands over 1.2 Å above one and clearly further from the slab, so an upright one counts. Any other is called flat, and can be tilted, puckered or even three-dimensional. Either may be a saddle. One under which a bond of the slab has parted counts apart, as reacted. Reactions, alloying and defects weren't searched for. But for their difference, the energies are of the lower of flat and heaped, and a positive binding is a gain.", "known_errors": "This method missed our own marks against measurements. In r²SCAN+rVV10, dimers' binding on metals had a median error of 47% (0.09 eV; always guessing the measured median gives 34%), too strong in 6 of 14, with the right sign in 10 of 11 changes over 0.1 eV. Lone atoms' binding, nearly all on metals, had a median error of 26% (0.53 eV; always guessing the measured median gives 15%), too strong in 21 of 26, with the right sign in 48 of 62 changes over 0.1 eV. Whether the flat cluster of six is the lower gave the observed wetting in 50 of 59 pairs, and wrongly said 'wets' in 9 and 'does not wet' in 0, while guessing that metals alone are wetted gets 50. No nitride, silica or passivated face was among these. A search of twice the effort from another seed, on 25 random pairs of this sort, ended over 0.1 eV lower for 8 of 129 structures and as much higher for 1 (by at most 1.2 eV, or 11% of that one's binding against free atoms). It found 6 forms that the first hadn't, and missed 3. With a denser mesh (and a metal one layer thicker) or a wider sheet, the binding per atom of 12 clusters of four against free atoms moved by at most 0.09 eV (2%). Heaped less flat moved by at most 0.11 eV (10% of its mean size), but for one case whose new search missed the lowest heap, by 2.0 eV.", "doubts": ["Some of these results are doubtful; see the notes after them."], "energies_eV": {"heaped less flat, for the whole cluster (positive if flat is lower)": {"r²SCAN+rVV10": 0.85, "RPBE": 0.49, "PBEsol": 0.88}, "binding per atom, against lone adatoms": {"r²SCAN+rVV10": 2.45, "RPBE": 2.49, "PBEsol": 2.9}, "binding of the last atom, against a lone adatom": {"r²SCAN+rVV10": 3.07, "RPBE": 3.06, "PBEsol": 3.55}, "energy per atom over the bulk metal": {"r²SCAN+rVV10": 2.76, "RPBE": 2.54, "PBEsol": 2.67}, "binding per atom, against free atoms": {"r²SCAN+rVV10": 5.59, "RPBE": 5.11, "PBEsol": 6.47}, "binding against two clusters, of 2 and 2 atoms": {"r²SCAN+rVV10": 3.91, "RPBE": 3.61, "PBEsol": 3.91}}, "agreement_on_the_sign": {"heaped less flat, for the whole cluster (positive if flat is lower)": "all 3 methods agree", "binding per atom, against lone adatoms": "all 3 methods agree"}, "reacted_over_the_lowest_intact_in_r²SCAN+rVV10_eV": -0.76, "structures_in_r²SCAN+rVV10": {"surface_cell_ang": [[10.07, 0.0], [5.04, 8.72]], "flat": {"shape": "planar", "raised_atoms": 0, "distances_between_neighbours_ang": [2.37, 2.37, 2.37, 2.37, 2.75], "each_atom's_nearest_in_the_slab_ang": ["Cu 2.60, Cu 2.60, Cu 2.62", "Cu 2.54, Cu 2.62, Cu 2.67", "Cu 2.54, Cu 2.62, Cu 2.67", "Cu 2.54, Cu 2.54, Cu 2.76"], "heights_over_the_clean_slab's_highest_atom_but_H_ang": [2.18, 2.1, 2.1, 2.12], "largest_move_of_a_slab_atom_but_H_ang": 0.1, "bader_charge_e": 0.79, "atoms'_Hirshfeld_moments_muB": [0.0, 0.0, 0.0, 0.0], "moment_of_the_cell_muB": 0.0, "work_function_eV": 3.95, "binding_within_the_cluster_lifted_off_and_frozen_eV": 12.91, "binding_of_that_frozen_cluster_to_the_slab_eV": 9.44, "distance_to_its_periodic_image_ang": 7.0, "atoms_from_its_middle_ang": ["W 1.67 0.96 0.05", "W -0.69 1.19 -0.03", "W 0.69 -1.19 -0.03", "W -1.67 -0.96 0.00"], "nearest_slab_atoms_ang": ["Cu 1.83 -1.93 -2.17", "Cu -0.76 2.55 -2.17", "Cu -0.74 -1.96 -2.15", "Cu -2.07 0.34 -2.15", "Cu 3.03 0.27 -2.05", "Cu 1.75 2.49 -2.05", "Cu 0.49 0.28 -2.19", "Cu -3.25 -1.87 -2.08"]}, "heaped": {"shape": "three-dimensional", "raised_atoms": 1, "distances_between_neighbours_ang": [2.43, 2.43, 2.43, 2.46, 2.47, 2.47], "each_atom's_nearest_in_the_slab_ang": ["Cu 2.50, Cu 2.67, Cu 2.85, Cu 2.87", "Cu 2.50, Cu 2.66, Cu 2.84, Cu 2.87", "Cu 2.50, Cu 2.66, Cu 2.85, Cu 2.87", "Cu 4.29"], "heights_over_the_clean_slab's_highest_atom_but_H_ang": [2.07, 2.07, 2.07, 4.1], "largest_move_of_a_slab_atom_but_H_ang": 0.21, "bader_charge_e": 0.94, "atoms'_Hirshfeld_moments_muB": [0.0, 0.0, 0.0, 0.0], "moment_of_the_cell_muB": 0.0, "work_function_eV": 3.45, "binding_within_the_cluster_lifted_off_and_frozen_eV": 13.05, "binding_of_that_frozen_cluster_to_the_slab_eV": 8.46, "distance_to_its_periodic_image_ang": 8.0, "atoms_from_its_middle_ang": ["W 1.40 0.01 -0.51", "W -0.72 1.21 -0.51", "W -0.69 -1.22 -0.51", "W 0.00 0.00 1.52"], "nearest_slab_atoms_ang": ["Cu 2.61 0.00 -2.70", "Cu -1.31 -2.25 -2.70", "Cu -1.30 2.26 -2.70", "Cu 0.00 0.00 -2.77", "Cu -2.48 0.00 -2.38", "Cu 1.24 -2.15 -2.38", "Cu 1.24 2.15 -2.38"]}, "reacted": {"shape": "three-dimensional", "distances_between_neighbours_ang": [2.37, 2.38, 2.47, 2.47, 2.58, 3.24], "each_atom's_nearest_in_the_slab_ang": ["Cu 2.57, Cu 2.58, Cu 2.58, Cu 2.58, Cu 2.61, Cu 2.61", "Cu 2.62, Cu 2.65, Cu 2.71", "Cu 2.50, Cu 2.53, Cu 2.66", "Cu 2.60, Cu 2.61"], "heights_over_the_clean_slab's_highest_atom_but_H_ang": [0.13, 2.19, 2.08, 2.12], "slab_bonds_parted": {"Cu–Cu": 10}, "largest_move_of_a_slab_atom_but_H_ang": 2.63, "bader_charge_e": 1.1, "atoms'_Hirshfeld_moments_muB": [0.0, 0.0, 0.0, 0.0], "moment_of_the_cell_muB": 0.0, "work_function_eV": 3.91, "distance_to_its_periodic_image_ang": 7.5, "atoms_from_its_middle_ang": ["W -0.82 -0.48 -1.50", "W -0.99 0.88 0.56", "W 1.39 0.88 0.45", "W 0.41 -1.28 0.49"], "nearest_slab_atoms_ang": ["Cu 0.34 1.83 -1.61", "Cu 1.76 -0.55 -1.62", "Cu -2.13 -2.68 -1.57", "Cu -3.40 -0.47 -1.56", "Cu 0.40 -2.79 -1.63", "Cu 0.41 -1.22 -3.68", "Cu -1.99 3.29 0.29", "Cu -0.89 1.01 -3.67", "Cu -2.14 -1.21 -3.66", "Cu -2.24 1.77 -1.60", "Cu 2.89 1.70 -1.59"]}}, "lone_adatom": {"binding_against_the_free_atom_eV": {"r²SCAN+rVV10": 3.14, "RPBE": 2.62, "PBEsol": 3.57}, "in_r²SCAN+rVV10": {"each_atom's_nearest_in_the_slab_ang": ["Cu 2.48, Cu 2.49, Cu 2.50"], "heights_over_the_clean_slab's_highest_atom_but_H_ang": [1.95], "largest_move_of_a_slab_atom_but_H_ang": 0.07, "bader_charge_e": 0.27, "atoms'_Hirshfeld_moments_muB": [3.8], "moment_of_the_cell_muB": 4.7, "work_function_eV": 4.27}}, "free_atom's_unpaired_electrons": {"r²SCAN+rVV10": 6.0, "RPBE": 6.0, "PBEsol": 6.0}, "bulk_metal_cohesive_energy_eV": {"r²SCAN+rVV10": 8.35, "RPBE": 7.65, "PBEsol": 9.14}, "clean_slab_in_r²SCAN+rVV10": {"work_function_eV": 4.93}, "other_runs": "Those of the lone adatom, the clean slab and the other references are in this pair's record of two atoms, and each smaller cluster's in its own.", "notes_on_the_results": {"doubts": ["With 4 W a reacted structure lies lower in r²SCAN+rVV10, so the intact ones that the energies use are only metastable."]}, "run_times": ["search for a cluster's structures on the learned potential PET-MAD-S v1.6.0 (68 atoms): 532 s on 8 vCPUs (AMD EPYC).", "search for a cluster's structures on the learned potential PET-OMat-S v1.0.0 (68 atoms): 520 s on 8 vCPUs (AMD EPYC).", "r²SCAN+rVV10 points of a first look at a cluster (first steps chosen on PET-MAD-S v1.6.0, corrected to them), in the DFT code, 5 runs (68 atoms): 191 to 349 s each on 8 vCPUs (AMD EPYC).", "r²SCAN+rVV10 points of a first look at a cluster (first steps chosen on PET-OMat-S v1.0.0, corrected to them), in the DFT code, 4 runs (68 atoms): 172 to 430 s each on 8 vCPUs (AMD EPYC).", "r²SCAN+rVV10 points that relax a cluster, with the search for lower states (first steps chosen on PET-MAD-S v1.6.0, corrected to them), in the DFT code, 3 runs (68 atoms): 430 to 461 s each on 16 vCPUs (AMD EPYC).", "r²SCAN+rVV10 points that relax a cluster, with the search for lower states (first steps chosen on PET-OMat-S v1.0.0, corrected to them), in the DFT code (68 atoms): 448 s on 16 vCPUs (AMD EPYC).", "RPBE points that relax a cluster, with the search for lower states (first steps chosen on PET-MAD-S v1.6.0, corrected to them), in the DFT code, 2 runs (68 atoms): 239 to 240 s each on 16 vCPUs (AMD EPYC).", "PBEsol points that relax a cluster, with the search for lower states (first steps chosen on PET-MAD-S v1.6.0, corrected to them), in the DFT code, 2 runs (68 atoms): 213 to 226 s each on 16 vCPUs (AMD EPYC).", "r²SCAN+rVV10 single points of a cluster lifted off its slab, with the search for lower states, in the DFT code, 2 runs (4 atoms): 171 to 216 s each on 8 vCPUs (AMD EPYC)."]}